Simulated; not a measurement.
{"material": "I4/mmm La₂O₂Te(102) on P-43m Cu₃NbSe₄(100)", "family": "junctions of semiconductors and insulators", "design": {"substrate": "Cu3NbSe4", "film": "La2O2Te", "fit": 1}, "method": "One abrupt interface between two stoichiometric slabs in vacuum, at 0 K, with the film strained to the substrate. Indices are on the axes of each space group's standard setting. Each crystal was relaxed beforehand in r²SCAN+rVV10 in VASP. The learned potential PET-MAD ranked its faces and endings, and with D3 chose the arrangement, and but for magnetic metals and some other magnets set the film's thinning and inner displacements and each slab's far face, which DFT holds as they are. r²SCAN+rVV10 in our DFT code (PAW, 480 eV, dipole correction) relaxed up to 6 Å on each side of the interface, and the same atoms of each slab alone, for up to three pairs of endings. The values are those of the pair with the highest work of separation less the cost of its two cuts, which is the potential's less what the bare slabs gain in DFT. That pair's bare substrate is then looked up in a table, made once beforehand, of the slabs that this library's calculations relaxed for the same cut of that face. The lowest in the same cell and on the same k-mesh is taken, unless one on another mesh, or in a smaller cell that tiles this one, is clearly lower. Any with more paired anions is passed over. The table's slab is run as it stands, in this cell and on this k-mesh, and here it's 0.21 J/m² lower than the search's own. So the work of separation, the substrate's bare levels and the dipole are that slab's. The bare film is the search's own, and may not be its lowest. The field that carries the joined cell's band edges to the interface is still fitted with the search's own slab. Band edges are those of the unstrained bulk crystals in HSE06, plus any spin–orbit shift, lined up by the atoms' potentials in each slab's middle, and followed to the interface along any field there. The spin–orbit shifts of Cu₃NbSe₄ and La₂O₂Te are from r²SCAN in VASP.", "check_against_measurements": {"summary": "The valence offsets were compared with published measurements on 103 pairs, whatever face was measured, and the conduction offsets on 40, many of them derived from measured gaps. They were 0.91 and 0.93 eV off (root mean square). Half of the valence offsets were within 0.38 eV, but 19 missed by over 1 eV, and the worst by 3.9 eV. Sorted afterwards, those with a face that is said to be made neutral by a partly filled plane, or with a warning of a field, did no better than predicting no change, and those with a gap of over 6 eV were about 1.2 eV off. The work and the dipole are unchecked. About a fifth of the library was added after this comparison: most of its magnets, ordered alloys and semimetals, every crystal of over 24 atoms, and those with Pr, Nd or a noble gas.", "properties": {"valence offset": {"bar": "missed, with a mean error in a change of 0.92 eV, against a bar of 0.35 and 1.76 for predicting no change", "least_change_taken_as_resolved": "0.95 eV"}, "conduction offset": {"bar": "missed, with a mean error in a change of 0.70 eV, against a bar of 0.35 and 1.42 for predicting no change", "least_change_taken_as_resolved": "0.95 eV"}}}, "known_limit": "Our DFT code often warns that a k-mesh, which is shifted off Γ, lacks the crystal's symmetry. For 107 bulk crystals with that warning, the HSE06 gaps were within 0.1 eV of VASP's. Its effect on the slabs is untested.", "warnings": ["Nothing tests how far the two crystals would react in time, or whether this interface could be grown. Other faces, endings or oxygen contents can give very different values."], "caution": "Some of these results are doubtful; see the notes after them.", "substrate": {"formula": "Cu3NbSe4", "space_group": "P-43m", "lattice_lengths_A": [5.622, 5.622, 5.622], "face": "(100)", "cells_in_the_ending": 2, "outer_planes_before_relaxing": "Cu, Se₄ at 1.4 Å, Cu₄Nb₂ at 2.8 Å", "on_the_relaxed_bare_face": "each element's outermost atom lies at a depth of 0.0 Å for Se, 1.4 Å for Cu and 1.4 Å for Nb", "hse06_gap_eV": 2.15, "r2scan_rvv10_gap_without_spin_orbit_coupling_eV": 1.51, "spin_orbit_coupling_included": true, "bare_ionisation_energy_eV": 6.2, "bare_electron_affinity_eV": 4.06}, "film": {"formula": "La2O2Te", "space_group": "I4/mmm", "lattice_lengths_A": [4.113, 4.113, 13.07], "face": "(102)", "cells_in_the_ending": 1, "outer_planes_before_relaxing": "La, O₂Te at 0.6 Å, La at 1.3 Å, La at 1.7 Å", "on_the_relaxed_bare_face": "each element's outermost atom lies at a depth of 0.0 Å for La, 0.4 Å for O and 0.5 Å for Te", "note": "The lattice lengths are the unstrained crystal's, and the bare levels the strained film's.", "hse06_gap_eV": 2.61, "r2scan_rvv10_gap_without_spin_orbit_coupling_eV": 2.46, "spin_orbit_coupling_included": true, "bare_ionisation_energy_eV": 3.71, "bare_electron_affinity_eV": 1.1}, "fit": "2 cells of La₂O₂Te(102) on 4 of Cu₃NbSe₄(100), with [010] along [011], in 126.4 Å² and 238 atoms; the film is strained by +3.0% and −3.3% in the plane and +0.1% along its normal", "values": {"valence_offset_eV": 1.03, "conduction_offset_eV": 1.5, "work_of_separation_J_per_m2": 0.69, "shortest_distance_across_A": 2.52, "interface_dipole_eV": -1.46, "alignment": "staggered (type II), with the lower conduction edge in Cu₃NbSe₄ and the higher valence edge in La₂O₂Te"}, "standard_errors": {}, "definitions": {"valence_offset_eV": "The film's valence edge less the substrate's.", "conduction_offset_eV": "The film's conduction edge less the substrate's.", "work_of_separation_J_per_m2": "The energy to part the interface into two relaxed slabs, with the film still strained.", "shortest_distance_across_A": "The shortest distance between an atom of the substrate and one of the film.", "interface_dipole_eV": "How far joining raises the film's levels against the substrate's, from where a common vacuum level puts them."}, "search": ["the learned potential PET-MAD, with D3's dispersion, relaxed 32 placings, and has a work of separation of 1.01 J/m² for this one, against its own bare slabs", "Cu₃NbSe₄(100) is made neutral by a partly filled outer plane, and ends, before relaxing and in 2 cells of its face, in Cu, Se₄ at 1.4 Å, Cu₄Nb₂ at 2.8 Å", "La₂O₂Te ends, before relaxing and in one cell of its face, in La, O₂Te at 0.6 Å, La at 1.3 Å, La at 1.7 Å"], "other_endings": [], "bonding": "shortest distance across 2.52 Å (Te–Cu, the film's atom first); contacts within 1.17 times their covalent radii and 0.7 Å of both atoms' shortest: Te–Cu 2.4 per nm² at 2.52–2.58 Å, La–Se 4.7 per nm² at 3.09–3.39 Å, La–Nb 0.8 per nm² at 3.83 Å", "structure": {"cell_A": [[5.622, 5.622, 0.0], [-11.245, 11.245, 0.0], [0.0, 0.0, 56.0]], "symbols": "Cu Se Se Se Se Cu Cu Nb Cu Cu Nb Se Se Se Se Cu Cu Se Se Se Se Cu Cu Nb Cu Cu Nb Se Se Se Se Cu Cu Se Se Se Se Cu Cu Nb Cu Cu Nb Se Se Se Se Cu Cu Se Se Se Se Cu Cu Nb Cu Cu Nb Se Se Se Se Cu Cu Se Se Se Se Cu Cu Nb Cu Cu Nb Se Se Se Se Cu Cu Se Se Se Se Cu Cu Nb Cu Cu Nb Se Se Se Se Cu Cu Se Se Se Se Cu Cu Nb Cu Cu Nb Se Se Se Se Cu Cu Se Se Se Se Cu Cu Nb Cu Cu Nb Se Se Se Se Cu La O O Te La La O O Te La La O O Te La La O O Te La La O O Te La La O O Te La La O O Te La La O O Te La La O O Te La La O O Te La La O O Te La La O O Te La La O O Te La La O O Te La La O O Te La La O O Te La La O O Te La La O O Te La La O O Te La La O O Te La La O O Te La La O O Te La", "substrate_atoms": 128, "positions_from_the_learned_potential_A": [[2.8, 2.81, 7.36], [-1.38, 9.87, 8.49], [-4.25, 7.0, 8.49], [-1.38, 4.24, 8.47], [1.38, 7.0, 8.47], [0.01, 8.38, 9.89], [2.76, 5.63, 9.89], [2.81, 2.81, 9.94], [-0.01, 2.86, 9.89], [-2.77, 5.61, 9.89], [2.81, 8.43, 9.8], [1.39, 4.22, 11.33], [-1.4, 7.01, 11.33], [1.41, 9.83, 11.26], [4.21, 7.03, 11.26], [-8.43, 14.06, 12.69], [2.81, 8.43, 12.69], [-1.4, 9.85, 14.08], [-4.23, 7.02, 14.08], [-1.4, 4.23, 14.08], [1.4, 7.02, 14.08], [0.0, 8.43, 15.5], [2.81, 5.62, 15.5], [-8.43, 14.06, 15.5], [0.0, 2.81, 15.5], [-2.81, 5.62, 15.5], [2.81, 8.43, 15.5], [1.4, 4.23, 16.91], [-1.4, 7.02, 16.91], [-4.23, 4.23, 16.91], [-1.4, 1.4, 16.91], [-8.43, 14.06, 18.31], [2.81, 8.43, 18.31], [-1.4, 9.85, 19.7], [-4.23, 7.02, 19.7], [-1.4, 4.23, 19.7], [1.4, 7.02, 19.7], [0.0, 8.43, 21.12], [2.81, 5.62, 21.12], [-8.43, 14.06, 21.12], [0.0, 2.81, 21.12], [-2.81, 5.62, 21.12], [2.81, 8.43, 21.12], [1.4, 4.23, 22.53], [-1.4, 7.02, 22.53], [-4.23, 4.23, 22.53], [-1.4, 1.4, 22.53], [-8.41, 14.04, 24.02], [-2.79, 2.81, 23.84], [-1.47, 9.95, 25.17], [-4.31, 7.11, 25.17], [-1.29, 4.15, 25.14], [1.48, 6.93, 25.14], [0.0, 8.41, 26.3], [2.79, 5.63, 26.73], [2.8, 2.84, 26.98], [0.01, 2.84, 26.73], [-2.78, 5.63, 26.29], [-2.79, 2.8, 26.53], [1.27, 4.36, 28.11], [-1.28, 6.91, 27.68], [-4.32, 4.33, 27.64], [-1.48, 1.49, 28.14], [-3.01, 3.03, 29.28], [-2.82, 8.44, 7.36], [-7.0, 15.49, 8.49], [1.37, 1.38, 8.49], [-7.01, 9.86, 8.47], [-4.24, 12.63, 8.47], [-5.61, 14.0, 9.89], [-2.86, 11.26, 9.89], [-2.81, 8.43, 9.94], [-5.63, 8.48, 9.89], [-8.39, 11.23, 9.89], [-2.81, 14.05, 9.8], [-4.23, 9.85, 11.33], [-7.02, 12.64, 11.33], [-4.22, 15.45, 11.26], [-1.41, 12.65, 11.26], [-2.81, 8.43, 12.69], [-8.43, 8.43, 12.69], [-7.02, 15.47, 14.08], [1.4, 1.4, 14.08], [-7.02, 9.85, 14.08], [-4.23, 12.64, 14.08], [-5.62, 14.06, 15.5], [-2.81, 11.24, 15.5], [-2.81, 8.43, 15.5], [-5.62, 8.43, 15.5], [-8.43, 11.24, 15.5], [-8.43, 8.43, 15.5], [-4.23, 9.85, 16.91], [-7.02, 12.64, 16.91], [-9.85, 9.85, 16.91], [-7.02, 7.02, 16.91], [-2.81, 8.43, 18.31], [-8.43, 8.43, 18.31], [-7.02, 15.47, 19.7], [1.4, 1.4, 19.7], [-7.02, 9.85, 19.7], [-4.23, 12.64, 19.7], [-5.62, 14.06, 21.12], [-2.81, 11.24, 21.12], [-2.81, 8.43, 21.12], [-5.62, 8.43, 21.12], [-8.43, 11.24, 21.12], [-8.43, 8.43, 21.12], [-4.23, 9.85, 22.53], [-7.02, 12.64, 22.53], [-9.85, 9.85, 22.53], [-7.02, 7.02, 22.53], [-2.82, 8.46, 23.85], [-8.44, 8.46, 24.01], [-6.98, 15.39, 25.52], [-9.76, 12.61, 25.52], [-7.1, 9.9, 25.49], [-4.26, 12.73, 25.5], [-5.63, 14.03, 27.07], [-2.81, 11.26, 26.75], [-2.81, 8.44, 26.57], [-5.62, 8.45, 26.75], [-8.39, 11.27, 27.07], [-8.44, 8.46, 26.92], [-4.13, 9.76, 28.14], [-7.09, 12.73, 28.53], [-9.79, 9.8, 28.54], [-6.97, 6.99, 28.21], [-8.31, 8.33, 29.75], [-4.77, 4.81, 48.64], [-5.24, 13.71, 48.05], [0.16, 8.31, 48.28], [-2.45, 10.92, 48.15], [-8.74, 8.77, 47.48], [-9.56, 12.41, 46.95], [-4.59, 4.63, 46.42], [-10.22, 10.25, 46.36], [-1.73, 1.76, 46.41], [0.41, 8.06, 45.86], [-6.12, 6.15, 45.3], [-6.76, 15.22, 44.65], [-1.11, 9.58, 44.67], [-3.96, 12.42, 44.68], [-10.24, 10.27, 43.94], [0.13, 2.71, 43.61], [-6.15, 6.18, 42.96], [-0.5, 0.53, 42.93], [-3.32, 3.36, 42.94], [-1.19, 9.66, 42.28], [-7.66, 7.69, 41.86], [2.89, 5.57, 41.22], [-2.7, 11.16, 41.19], [-5.53, 14.0, 41.2], [-0.58, 0.62, 40.54], [-1.43, 4.27, 40.12], [-7.74, 7.77, 39.47], [-2.09, 2.12, 39.45], [-4.92, 4.95, 39.46], [-2.78, 11.25, 38.8], [-9.26, 9.28, 38.38], [1.3, 7.17, 37.73], [-4.3, 12.76, 37.71], [4.12, 4.35, 37.72], [-2.17, 2.21, 37.05], [-3.03, 5.86, 36.64], [-9.34, 9.37, 35.99], [-3.69, 3.72, 35.96], [-6.52, 6.55, 35.97], [-4.39, 12.83, 35.29], [-10.83, 10.86, 34.86], [-0.27, 8.73, 34.3], [-5.87, 14.33, 34.19], [2.58, 5.88, 34.25], [-3.73, 3.76, 33.62], [-4.61, 7.47, 33.18], [-10.82, 10.85, 32.47], [-5.26, 5.29, 32.65], [-8.09, 8.12, 32.26], [-5.91, 14.35, 31.78], [-1.08, 1.11, 31.39], [-1.68, 10.14, 30.88], [3.85, 4.64, 30.84], [0.97, 7.46, 30.86], [-5.27, 5.3, 30.34], [-1.96, 7.62, 48.64], [-8.06, 10.9, 48.05], [-2.65, 5.5, 48.28], [-5.26, 8.11, 48.15], [-5.93, 11.58, 47.48], [-6.75, 15.22, 46.95], [-1.78, 7.44, 46.42], [-7.41, 13.06, 46.36], [1.08, 4.57, 46.41], [-2.4, 5.24, 45.86], [-3.31, 8.96, 45.3], [-9.57, 12.41, 44.65], [-3.92, 6.77, 44.67], [-6.77, 9.61, 44.68], [-7.43, 13.08, 43.94], [2.94, 5.52, 43.61], [-3.34, 8.99, 42.96], [2.31, 3.34, 42.93], [-0.51, 6.17, 42.94], [-4.0, 6.85, 42.28], [-4.85, 10.5, 41.86], [0.08, 2.76, 41.22], [-5.51, 8.35, 41.19], [-8.34, 11.18, 41.2], [2.23, 3.43, 40.54], [1.38, 7.08, 40.12], [-4.93, 10.59, 39.47], [0.72, 4.93, 39.45], [-2.11, 7.77, 39.46], [-5.59, 8.44, 38.8], [-6.45, 12.09, 38.38], [-1.51, 4.35, 37.73], [-7.11, 9.95, 37.71], [1.31, 1.54, 37.72], [0.64, 5.02, 37.05], [-0.22, 8.67, 36.64], [-6.53, 12.18, 35.99], [-0.88, 6.53, 35.96], [-3.7, 9.36, 35.97], [-7.18, 10.04, 35.29], [-8.02, 13.68, 34.84], [-3.08, 5.92, 34.3], [-8.68, 11.52, 34.19], [-0.23, 3.08, 34.25], [-0.92, 6.56, 33.62], [-1.82, 10.26, 33.19], [-8.04, 13.69, 32.46], [-2.43, 8.08, 32.64], [-5.31, 10.96, 32.53], [-8.7, 11.56, 31.78], [1.73, 3.92, 31.26], [-4.49, 7.34, 30.89], [1.01, 1.8, 30.85], [-1.81, 4.67, 30.86], [-2.43, 8.09, 30.31]], "relaxed_positions_A": [[2.8, 2.81, 7.36], [-1.38, 9.87, 8.49], [-4.25, 7.0, 8.49], [-1.38, 4.24, 8.47], [1.38, 7.0, 8.47], [0.01, 8.38, 9.89], [2.76, 5.63, 9.89], [2.81, 2.81, 9.94], [-0.01, 2.86, 9.89], [-2.77, 5.61, 9.89], [2.81, 8.43, 9.8], [1.39, 4.22, 11.33], [-1.4, 7.01, 11.33], [1.41, 9.83, 11.26], [4.21, 7.03, 11.26], [-8.43, 14.06, 12.69], [2.81, 8.43, 12.69], [-1.4, 9.85, 14.08], [-4.23, 7.02, 14.08], [-1.4, 4.23, 14.08], [1.4, 7.02, 14.08], [0.0, 8.43, 15.5], [2.81, 5.62, 15.5], [-8.43, 14.06, 15.5], [0.0, 2.81, 15.5], [-2.81, 5.62, 15.5], [2.81, 8.43, 15.5], [1.4, 4.23, 16.91], [-1.4, 7.02, 16.91], [-4.23, 4.23, 16.91], [-1.4, 1.4, 16.91], [-8.43, 14.06, 18.31], [2.81, 8.43, 18.31], [-1.4, 9.85, 19.7], [-4.23, 7.02, 19.7], [-1.4, 4.23, 19.7], [1.4, 7.02, 19.7], [0.0, 8.43, 21.12], [2.81, 5.62, 21.12], [-8.43, 14.06, 21.12], [0.0, 2.81, 21.12], [-2.81, 5.62, 21.12], [2.81, 8.43, 21.12], [1.4, 4.23, 22.53], [-1.4, 7.02, 22.53], [-4.23, 4.23, 22.53], [-1.4, 1.4, 22.53], [-8.41, 14.04, 24.02], [-2.79, 2.8, 23.85], [-1.45, 9.93, 25.19], [-4.3, 7.08, 25.19], [-1.3, 4.15, 25.16], [1.48, 6.93, 25.17], [0.0, 8.4, 26.37], [2.8, 5.62, 26.76], [2.81, 2.82, 26.94], [0.01, 2.83, 26.75], [-2.77, 5.62, 26.37], [-2.78, 2.79, 26.56], [1.32, 4.32, 28.13], [-1.28, 6.91, 27.75], [-4.28, 4.29, 27.71], [-1.48, 1.49, 28.16], [-2.99, 3.01, 29.36], [-2.82, 8.44, 7.36], [-7.0, 15.49, 8.49], [1.37, 1.38, 8.49], [-7.01, 9.86, 8.47], [-4.24, 12.63, 8.47], [-5.61, 14.0, 9.89], [-2.86, 11.26, 9.89], [-2.81, 8.43, 9.94], [-5.63, 8.48, 9.89], [-8.39, 11.23, 9.89], [-2.81, 14.05, 9.8], [-4.23, 9.85, 11.33], [-7.02, 12.64, 11.33], [-4.22, 15.45, 11.26], [-1.41, 12.65, 11.26], [-2.81, 8.43, 12.69], [-8.43, 8.43, 12.69], [-7.02, 15.47, 14.08], [1.4, 1.4, 14.08], [-7.02, 9.85, 14.08], [-4.23, 12.64, 14.08], [-5.62, 14.06, 15.5], [-2.81, 11.24, 15.5], [-2.81, 8.43, 15.5], [-5.62, 8.43, 15.5], [-8.43, 11.24, 15.5], [-8.43, 8.43, 15.5], [-4.23, 9.85, 16.91], [-7.02, 12.64, 16.91], [-9.85, 9.85, 16.91], [-7.02, 7.02, 16.91], [-2.81, 8.43, 18.31], [-8.43, 8.43, 18.31], [-7.02, 15.47, 19.7], [1.4, 1.4, 19.7], [-7.02, 9.85, 19.7], [-4.23, 12.64, 19.7], [-5.62, 14.06, 21.12], [-2.81, 11.24, 21.12], [-2.81, 8.43, 21.12], [-5.62, 8.43, 21.12], [-8.43, 11.24, 21.12], [-8.43, 8.43, 21.12], [-4.23, 9.85, 22.53], [-7.02, 12.64, 22.53], [-9.85, 9.85, 22.53], [-7.02, 7.02, 22.53], [-2.83, 8.45, 23.87], [-8.45, 8.45, 23.99], [-6.98, 15.4, 25.48], [-9.78, 12.61, 25.48], [-7.07, 9.87, 25.44], [-4.24, 12.7, 25.44], [-5.62, 14.02, 26.99], [-2.8, 11.24, 26.75], [-2.8, 8.43, 26.59], [-5.61, 8.43, 26.75], [-8.39, 11.25, 26.99], [-8.43, 8.44, 26.88], [-4.13, 9.76, 28.14], [-7.06, 12.69, 28.43], [-9.77, 9.78, 28.45], [-6.99, 7.0, 28.21], [-8.32, 8.34, 29.74], [-4.77, 4.8, 48.75], [-5.24, 13.7, 48.16], [0.16, 8.3, 48.38], [-2.45, 10.91, 48.26], [-8.74, 8.77, 47.58], [-9.56, 12.4, 47.06], [-4.59, 4.62, 46.53], [-10.22, 10.24, 46.47], [-1.73, 1.76, 46.52], [0.41, 8.05, 45.96], [-6.12, 6.14, 45.41], [-6.76, 15.21, 44.76], [-1.11, 9.57, 44.78], [-3.96, 12.42, 44.79], [-10.24, 10.26, 44.05], [0.13, 2.7, 43.71], [-6.15, 6.17, 43.07], [-0.5, 0.52, 43.04], [-3.32, 3.35, 43.05], [-1.19, 9.65, 42.39], [-7.66, 7.68, 41.97], [2.89, 5.56, 41.32], [-2.7, 11.16, 41.3], [-5.53, 13.99, 41.31], [-0.58, 0.61, 40.65], [-1.43, 4.26, 40.23], [-7.74, 7.77, 39.58], [-2.09, 2.12, 39.56], [-4.92, 4.95, 39.57], [-2.78, 11.25, 38.9], [-9.26, 9.28, 38.48], [1.3, 7.16, 37.84], [-4.3, 12.75, 37.81], [4.12, 4.34, 37.82], [-2.17, 2.2, 37.16], [-3.03, 5.86, 36.74], [-9.34, 9.36, 36.1], [-3.69, 3.71, 36.07], [-6.51, 6.54, 36.08], [-4.39, 12.82, 35.41], [-10.84, 10.87, 35.0], [-0.29, 8.74, 34.38], [-5.88, 14.34, 34.31], [2.57, 5.88, 34.32], [-3.75, 3.77, 33.71], [-4.63, 7.5, 33.27], [-10.85, 10.88, 32.59], [-5.29, 5.31, 32.71], [-8.12, 8.15, 32.25], [-5.93, 14.37, 31.93], [-1.11, 1.13, 31.51], [-1.71, 10.17, 30.93], [3.83, 4.65, 30.91], [0.95, 7.44, 30.92], [-5.29, 5.32, 30.43], [-1.96, 7.62, 48.75], [-8.05, 10.89, 48.16], [-2.65, 5.49, 48.38], [-5.26, 8.1, 48.26], [-5.93, 11.58, 47.58], [-6.75, 15.21, 47.06], [-1.78, 7.43, 46.53], [-7.41, 13.05, 46.47], [1.08, 4.57, 46.52], [-2.4, 5.24, 45.96], [-3.31, 8.95, 45.41], [-9.57, 12.4, 44.76], [-3.92, 6.76, 44.78], [-6.77, 9.61, 44.79], [-7.43, 13.08, 44.05], [2.94, 5.51, 43.71], [-3.34, 8.98, 43.07], [2.31, 3.33, 43.04], [-0.51, 6.16, 43.05], [-4.0, 6.84, 42.39], [-4.85, 10.49, 41.97], [0.08, 2.75, 41.32], [-5.51, 8.35, 41.3], [-8.34, 11.18, 41.31], [2.23, 3.42, 40.65], [1.38, 7.07, 40.23], [-4.93, 10.58, 39.58], [0.72, 4.93, 39.56], [-2.11, 7.76, 39.57], [-5.59, 8.43, 38.9], [-6.44, 12.09, 38.48], [-1.51, 4.35, 37.84], [-7.11, 9.94, 37.81], [1.31, 1.53, 37.82], [0.64, 5.02, 37.16], [-0.21, 8.67, 36.74], [-6.53, 12.17, 36.1], [-0.88, 6.52, 36.07], [-3.7, 9.35, 36.08], [-7.17, 10.03, 35.41], [-8.04, 13.68, 34.98], [-3.1, 5.94, 34.38], [-8.7, 11.53, 34.31], [-0.24, 3.08, 34.32], [-0.93, 6.58, 33.72], [-1.85, 10.28, 33.27], [-8.07, 13.71, 32.57], [-2.46, 8.1, 32.7], [-5.31, 10.96, 32.66], [-8.72, 11.57, 31.93], [1.71, 3.94, 31.39], [-4.52, 7.36, 30.93], [1.0, 1.81, 30.91], [-1.8, 4.69, 30.91], [-2.47, 8.11, 30.39]], "largest_force_eV_per_A": 0.072}, "notes_on_the_results": {"warnings": ["Cu₃NbSe₄'s bare levels, and so the dipole, are those of its partly filled plane, and may be far from a real surface's. So may the line-up, where the crystals hardly bond.", "Alone, the slab of Cu₃NbSe₄ has rearranged, moving an atom of Cu by 4.0 Å. Its bare levels are that slab's, and the work is measured against it.", "The method joins the film to the table's slab again only where under 0.5 J/m² of work is left, so this joined cell is the search's own, and may not be the lowest. A lower one would have a higher work, and could have another line-up and dipole.", "The comparison with measurements had each search's own bare slabs and joined cell, so it doesn't test a work that is found this way."]}, "run_times": ["structure search with the learned potential PET-MAD and D3 (238 atoms): 349 s on 16 vCPUs (AMD EPYC).", "r²SCAN+rVV10 potentials and edges of a bulk crystal in our DFT code, 2 runs (5 to 8 atoms): 6 s each on 16 vCPUs (AMD EPYC).", "HSE06 band edges of a bulk crystal in our DFT code, 2 runs (5 to 8 atoms): 17 to 23 s each on 16 vCPUs (AMD EPYC, Intel Xeon).", "r²SCAN+rVV10 relaxation of a slab in our DFT code, 3 runs (110 to 238 atoms): 117 to 3,193 s each on 16 vCPUs (AMD EPYC).", "r²SCAN+rVV10 single point of a slab in our DFT code (238 atoms): 1,804 s on 60 vCPUs (Intel Xeon).", "r²SCAN+rVV10 single point of a slab in our DFT code, 2 runs (110 to 128 atoms): 205 to 206 s each on 16 vCPUs (AMD EPYC).", "r²SCAN+rVV10 single point of the table's slab in our DFT code (128 atoms): 556 s on 16 vCPUs (Intel Xeon).", "HSE06 band edges of Cu₃NbSe₄, at listed points and over the zone, in our DFT code (8 atoms): 19 s on 16 vCPUs (AMD EPYC).", "HSE06 band edges of La₂O₂Te, at listed points and over the zone, in our DFT code (5 atoms): 12 s on 16 vCPUs (Intel Xeon)."]}